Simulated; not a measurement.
{"material": "Pm-3m Ni₃Si(100) on I4₁/a ZrGeO₄(001)", "family": "metals on semiconductors and insulators", "design": {"substrate": "ZrGeO4", "film": "Ni3Si", "fit": 1}, "method": "One abrupt interface between two stoichiometric slabs in vacuum, at 0 K, with the film strained to the substrate. Indices are on the axes of each space group's standard setting. Each crystal was relaxed beforehand in r²SCAN+rVV10 in VASP. The learned potential PET-MAD ranked its faces and endings, and with D3 chose the arrangement, and but for magnetic metals and some other magnets set the film's thinning and inner displacements and each slab's far face, which DFT holds as they are. r²SCAN+rVV10 in our DFT code (PAW, 480 eV, dipole correction) relaxed up to 6 Å on each side of the interface, and the same atoms of each slab alone, for up to three pairs of endings. The values are those of the pair with the highest work of separation less the cost of its two cuts, which is the potential's less what the bare slabs gain in DFT. Band edges are those of the unstrained bulk crystals in HSE06, plus any spin–orbit shift from r²SCAN in VASP, lined up by the atoms' potentials in each slab's middle, and followed to the interface along any field there.", "check_against_measurements": {"summary": "The barriers were compared with published measurements on 249 pairs, whatever face was measured and with a pair's two barriers related by its measured gap, and were 0.45 eV off for electrons and 0.53 for holes (root mean square), with the largest misses on wide gaps. Their differences between two substrates under one metal beat predicting none, though for electrons only narrowly without the gaps of over 5 eV, but those between two metals on one substrate didn't: they were 0.44 eV off against 0.38, though 70% of those measured at 0.2 eV or more had the right sign. The works were compared with those of 62 pairs, mostly from liquid drops on ceramics or glass and then raised by 28% (the median by which the solid metals' calculated surface energies exceed their liquids' measured surface tensions), and were 0.76 J/m² too high on average, most of all on nitrides, SiC and diamond, and their differences were worse than predicting none (1.04 against 0.54 J/m²). The dipole is unchecked. Where two metals' barriers were calculated to differ by 0.65 eV or more, the measured difference was typically a third of that, so a ranking of metals is the calculation's, and may not hold in real contacts. The 25 electron barriers that were calculated at 0.6 eV or less, with 1.5 eV or more for holes, were 0.5 eV too low on average. About a fifth of the library was added after this comparison: most of its magnets, ordered alloys and semimetals, every crystal of over 24 atoms, and those with Pr, Nd or a noble gas. Eleven electron barriers with those metals, seven of them Cr's, were then 0.77 eV off, or 0.43 without Cr on BN, which was 2.2 eV too low. Three more were stopped unfinished.", "properties": {"electron barrier": {"bar": "missed, with an error in a change of substrate of 0.63 eV, against a bar of 0.40 and 1.31 for predicting no change", "least_change_taken_as_resolved": "0.65 eV"}, "hole barrier": {"bar": "missed, with an error in a change of substrate of 0.80 eV, against a bar of 0.40 and 1.71 for predicting no change", "least_change_taken_as_resolved": "0.8 eV"}}, "failed": {"a barrier's change between two metals on one substrate": "an error of 0.44 eV, against a bar of 0.40 and 0.38 for predicting no change", "work of separation": "an error in a change of 1.04 J/m², against a bar of 0.45 and 0.54 for predicting no change"}}, "known_limit": "Against measurements of liquid metals on crystals with a gap, this method's works of separation did worse than predicting no change. They are those of ideal, clean faces, and can be many times the measured ones, above all on diamond, SiC and nitrides. Our DFT code often warns that a k-mesh, which is shifted off Γ, lacks the crystal's symmetry. For 107 bulk crystals with that warning, the HSE06 gaps were within 0.1 eV of VASP's. Its effect on the slabs is untested.", "warnings": ["Nothing tests how far the two crystals would react in time, or whether this interface could be grown. Other faces, endings or oxygen contents can give very different values."], "substrate": {"formula": "ZrGeO4", "space_group": "I4_1/a", "lattice_lengths_A": [4.869, 4.869, 10.553], "face": "(001)", "cells_in_the_ending": 1, "outer_planes_before_relaxing": "O₂, ZrGe at 0.9 Å, O₂ at 1.7 Å, O₂ at 2.6 Å", "on_the_relaxed_bare_face": "each element's outermost atom lies at a depth of 0.0 Å for O, 0.7 Å for Ge and 1.0 Å for Zr", "hse06_gap_eV": 5.82, "r2scan_rvv10_gap_without_spin_orbit_coupling_eV": 4.63, "spin_orbit_coupling_included": true, "bare_ionisation_energy_eV": 8.81, "bare_electron_affinity_eV": 2.99}, "film": {"formula": "Ni3Si", "space_group": "Pm-3m", "lattice_lengths_A": [3.458, 3.458, 3.458], "face": "(100)", "cells_in_the_ending": 1, "outer_planes_before_relaxing": "Ni₂, NiSi at 1.7 Å", "on_the_relaxed_bare_face": "each element's outermost atom lies at a depth of 0.0 Å for Ni and 1.8 Å for Si", "note": "The lattice lengths are the unstrained crystal's, and the bare levels the strained film's.", "bare_work_function_eV": 4.95}, "fit": "2 cells of Ni₃Si(100) on 1 of ZrGeO₄(001), with [01-1] along [100], in 23.7 Å² and 74 atoms; the film is strained by −0.4% and −0.4% in the plane and +0.5% along its normal", "values": {"electron_barrier_eV": 1.34, "hole_barrier_eV": 4.48, "work_of_separation_J_per_m2": 1.55, "shortest_distance_across_A": 1.91, "interface_dipole_eV": 0.62}, "standard_errors": {}, "definitions": {"electron_barrier_eV": "The substrate's conduction edge less the Fermi level.", "hole_barrier_eV": "The Fermi level less the substrate's valence edge.", "work_of_separation_J_per_m2": "The energy to part the interface into two relaxed slabs, with the film still strained.", "shortest_distance_across_A": "The shortest distance between an atom of the substrate and one of the film.", "interface_dipole_eV": "How far joining raises the film's levels against the substrate's, from where a common vacuum level puts them."}, "search": ["the learned potential PET-MAD, with D3's dispersion, relaxed 32 placings of 2 pairs of endings, and has a work of separation of 1.79 J/m² for this one", "ZrGeO₄ ends, before relaxing and in one cell of its face, in O₂, ZrGe at 0.9 Å, O₂ at 1.7 Å, O₂ at 2.6 Å", "Ni₃Si ends, before relaxing and in one cell of its face, in Ni₂, NiSi at 1.7 Å"], "other_endings": ["in the same DFT with Ni₃Si ending in NiSi, Ni₂ at 1.7 Å, which ranks 0.21 J/m² behind: electron barrier 0.98 eV, hole barrier 4.84 eV, dipole +0.54 eV and work of separation 1.33 J/m², with a bare work function of 4.51 eV for Ni₃Si and Ni–O nearest across (its joined cell's furthest atom, of Si, moved 0.20 Å)"], "bonding": "shortest distance across 1.91 Å (Ni–O, the film's atom first); contacts within 1.17 times their covalent radii and 0.7 Å of both atoms' shortest: Ni–O 12.7 per nm² at 1.91–2.10 Å, Ni–Zr 4.2 per nm² at 3.09 Å", "structure": {"cell_A": [[4.869, 0.0, 0.0], [0.0, 4.869, 0.0], [0.0, 0.0, 44.8]], "symbols": "O O Zr Ge O O O O Zr Ge O O O O Zr Ge O O O O Zr Ge O O O O Zr Ge O O O O Zr Ge O O O O Zr Ge O O Ni Si Ni Ni Ni Si Ni Ni Ni Si Ni Ni Ni Si Ni Ni Ni Si Ni Ni Ni Si Ni Ni Ni Si Ni Ni Ni Si Ni Ni", "substrate_atoms": 42, "positions_from_the_learned_potential_A": [[3.82, 3.63, 6.69], [1.04, 1.23, 6.69], [2.43, 2.43, 7.66], [4.87, 4.87, 7.43], [3.62, 0.88, 8.37], [1.25, 3.98, 8.37], [1.32, 1.59, 9.4], [3.55, 3.28, 9.4], [2.43, 4.87, 10.21], [4.87, 2.43, 10.22], [0.84, 3.74, 11.07], [4.03, 1.13, 11.07], [1.59, 1.14, 11.99], [3.27, 3.73, 11.99], [0.0, 0.0, 12.86], [2.43, 2.43, 12.86], [1.14, 3.27, 13.73], [3.73, 1.59, 13.73], [3.73, 4.03, 14.63], [1.14, 0.84, 14.63], [0.0, 2.43, 15.5], [2.43, 0.0, 15.5], [3.27, 1.3, 16.37], [1.59, 3.57, 16.37], [4.03, 3.57, 17.27], [0.84, 1.3, 17.27], [2.43, 2.43, 18.14], [0.0, 0.0, 18.14], [3.57, 0.84, 19.01], [1.3, 4.03, 19.01], [1.3, 1.59, 19.94], [3.56, 3.28, 19.93], [2.43, 4.87, 20.74], [4.87, 2.44, 20.75], [0.86, 3.72, 21.64], [4.01, 1.18, 21.67], [1.59, 1.1, 22.6], [3.3, 3.75, 22.58], [4.86, 0.0, 23.38], [2.44, 2.43, 23.36], [1.16, 3.33, 24.19], [3.7, 1.61, 24.31], [0.08, 4.26, 38.11], [0.08, 1.82, 37.97], [1.3, 0.6, 36.35], [3.73, 0.6, 36.35], [0.08, 4.26, 34.61], [0.08, 1.82, 34.6], [1.29, 0.6, 32.88], [3.73, 0.6, 32.88], [0.08, 4.25, 31.15], [0.08, 1.82, 31.15], [1.29, 0.6, 29.4], [3.73, 0.61, 29.43], [0.02, 4.24, 27.7], [0.09, 1.82, 27.67], [1.28, 0.62, 26.11], [3.74, 0.54, 25.93], [2.51, 1.82, 38.11], [2.52, 4.25, 37.97], [3.73, 3.04, 36.35], [1.3, 3.04, 36.35], [2.51, 1.82, 34.61], [2.52, 4.25, 34.6], [3.73, 3.04, 32.88], [1.29, 3.04, 32.88], [2.51, 1.82, 31.15], [2.51, 4.25, 31.15], [3.73, 3.04, 29.45], [1.29, 3.04, 29.41], [2.54, 1.84, 27.72], [2.56, 4.25, 27.65], [3.82, 2.98, 25.98], [1.37, 3.07, 26.05]], "relaxed_positions_A": [[3.82, 3.63, 6.69], [1.04, 1.23, 6.69], [2.43, 2.43, 7.66], [4.87, 4.87, 7.43], [3.62, 0.88, 8.37], [1.25, 3.98, 8.37], [1.32, 1.59, 9.4], [3.55, 3.28, 9.4], [2.43, 4.87, 10.21], [4.87, 2.43, 10.22], [0.84, 3.74, 11.07], [4.03, 1.13, 11.07], [1.59, 1.14, 11.99], [3.27, 3.73, 11.99], [0.0, 0.0, 12.86], [2.43, 2.43, 12.86], [1.14, 3.27, 13.73], [3.73, 1.59, 13.73], [3.73, 4.03, 14.63], [1.14, 0.84, 14.63], [0.0, 2.43, 15.5], [2.43, 0.0, 15.5], [3.27, 1.3, 16.37], [1.59, 3.57, 16.37], [4.03, 3.57, 17.27], [0.84, 1.3, 17.27], [2.43, 2.43, 18.14], [0.0, 0.0, 18.14], [3.57, 0.84, 19.01], [1.3, 4.03, 19.01], [1.29, 1.58, 19.91], [3.57, 3.28, 19.91], [2.43, 4.86, 20.78], [4.86, 2.43, 20.77], [0.86, 3.71, 21.62], [4.0, 1.17, 21.65], [1.57, 1.1, 22.59], [3.31, 3.73, 22.58], [4.86, -0.0, 23.42], [2.43, 2.42, 23.39], [1.14, 3.31, 24.18], [3.67, 1.55, 24.32], [0.06, 4.3, 38.19], [0.06, 1.87, 38.06], [1.28, 0.65, 36.44], [3.71, 0.65, 36.44], [0.06, 4.3, 34.7], [0.06, 1.87, 34.68], [1.27, 0.65, 32.97], [3.71, 0.65, 32.97], [0.06, 4.3, 31.23], [0.06, 1.87, 31.23], [1.28, 0.63, 29.45], [3.72, 0.66, 29.49], [-0.02, 4.23, 27.72], [0.08, 1.87, 27.83], [1.14, 0.8, 26.17], [3.6, 0.38, 25.94], [2.49, 1.87, 38.19], [2.5, 4.3, 38.06], [3.71, 3.08, 36.44], [1.28, 3.09, 36.44], [2.49, 1.87, 34.7], [2.5, 4.3, 34.68], [3.71, 3.08, 32.97], [1.27, 3.08, 32.97], [2.49, 1.87, 31.23], [2.49, 4.3, 31.23], [3.7, 3.09, 29.54], [1.27, 3.08, 29.48], [2.57, 1.91, 27.74], [2.5, 4.33, 27.78], [4.05, 2.81, 25.95], [1.58, 3.28, 26.03]], "largest_force_eV_per_A": 0.059}, "run_times": ["structure search with the learned potential PET-MAD and D3 (74 atoms): 203 s on 16 vCPUs (AMD EPYC).", "r²SCAN+rVV10 potentials and edges of a bulk crystal in our DFT code (12 atoms): 6 s on 16 vCPUs (AMD EPYC).", "HSE06 band edges of a bulk crystal in our DFT code (12 atoms): 14 s on 16 vCPUs (AMD EPYC).", "r²SCAN+rVV10 relaxation of a slab in our DFT code, 5 runs (32 to 74 atoms): 50 to 575 s each on 16 vCPUs (Intel Xeon).", "r²SCAN+rVV10 single point of a slab in our DFT code, 5 runs (32 to 74 atoms): 68 to 407 s each on 16 vCPUs (Intel Xeon)."]}